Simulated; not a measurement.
{"series": "Adsorption of the hydrides of group 15 on Si(100)-(2×1), with one Cl on each dimer atom", "what_changes": "the element", "about": "These values are gathered from the members' own records, and the series may have further members that aren't given here. A pair of members is compared in the methods that have both. The methods disagree on it if two put it in opposite orders, each by more than any stated margin, and it's otherwise too close to tell if one is within that margin. Signs are counted likewise. A percentage is null where the mean size is within the margin. Agreement between methods doesn't show that they're right.", "quantities": [{"quantity": "adsorption energy, in eV", "methods_and_checks": ["Plane-wave PAW DFT, with one adsorbate in a periodic slab's cell. A learned potential proposed the poses, r²SCAN+rVV10 relaxed the best, and the other functionals took its lowest structure, which they relaxed again on metals and left as it was elsewhere, so another form may be lower in them. Each value is for the lowest structure found in which the adsorbate stays whole, counted from the clean slab and the free adsorbate, and is negative for binding. A member that reacted in every start, or in effect in its lowest structure, is missing. Reactions weren't searched for and no barrier was calculated, so a member with no remark on a lower product may be only metastable too. Members can also differ in their cell, as each one's coverage shows, and unlike surfaces in their slab's thickness and in how fully they're ended."], "members": [{"member": "NH3", "note": "0.8 per nm²; N bonded to the surface's Si at 2.18 Å, hydrogen-bonded, reaching below the outermost atoms; its class is unchecked against measurements", "r²SCAN+rVV10": -0.25, "rev-vdW-DF2": -0.21, "RPBE-D3": -0.12, "HSE06-D3": -0.26, "ωB97M-V": -0.26}, {"member": "PH3", "note": "0.8 per nm²; no bond to the surface; its class is unchecked against measurements", "r²SCAN+rVV10": -0.15, "rev-vdW-DF2": -0.14, "RPBE-D3": -0.14, "HSE06-D3": -0.18, "ωB97M-V": -0.16}, {"member": "AsH3", "note": "0.8 per nm²; no bond to the surface; its class is unchecked against measurements", "r²SCAN+rVV10": -0.15, "rev-vdW-DF2": -0.13, "RPBE-D3": -0.15, "HSE06-D3": -0.2, "ωB97M-V": -0.17}], "agreement": {"margin": 0.05, "all methods": {"on_each_member's_sign": {"agree": 3, "disagree": 0}, "on_each_pair's_order": {"agree": 0, "disagree": 0, "too_close_to_tell": 3}}, "rev-vdW-DF2 against r²SCAN+rVV10": {"on_each_member's_sign": {"agree": 3, "disagree": 0}, "on_each_pair's_order": {"agree": 2, "disagree": 0, "too_close_to_tell": 1}, "mean_difference": 0.0233, "mean_absolute_difference_as_percent_of_the_mean_size": 12.7, "mean_absolute_difference_in_changes_between_members_as_percent_of_their_mean_size": 30.0}, "RPBE-D3 against r²SCAN+rVV10": {"on_each_member's_sign": {"agree": 3, "disagree": 0}, "on_each_pair's_order": {"agree": 0, "disagree": 0, "too_close_to_tell": 3}, "mean_difference": 0.0467, "mean_absolute_difference_as_percent_of_the_mean_size": 25.5, "mean_absolute_difference_in_changes_between_members_as_percent_of_their_mean_size": 130.0}, "HSE06-D3 against r²SCAN+rVV10": {"on_each_member's_sign": {"agree": 3, "disagree": 0}, "on_each_pair's_order": {"agree": 2, "disagree": 0, "too_close_to_tell": 1}, "mean_difference": -0.03, "mean_absolute_difference_as_percent_of_the_mean_size": 16.4, "mean_absolute_difference_in_changes_between_members_as_percent_of_their_mean_size": 40.0}, "ωB97M-V against r²SCAN+rVV10": {"on_each_member's_sign": {"agree": 3, "disagree": 0}, "on_each_pair's_order": {"agree": 2, "disagree": 0, "too_close_to_tell": 1}, "mean_difference": -0.0133, "mean_absolute_difference_as_percent_of_the_mean_size": 7.3, "mean_absolute_difference_in_changes_between_members_as_percent_of_their_mean_size": 10.0}}}]}